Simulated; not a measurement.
{"film": "amorphous InGaZnO₄ (cooled at 270 K/ps)", "defect": "one added F", "series": "Added F atoms in amorphous InGaZnO₄ (cooled at 270 K/ps), from site to site", "method": "Plane-wave PAW DFT in our DFT code, at the one k-point (¼, ¼, ¼) and at the film's own fixed lattice. r²SCAN found the structures, with the middle of a smooth cutoff at 330 eV in the searches and then at 540 eV. HSE06, DD-PBE0 and HISS are single points at those structures, at 510 eV. DD-PBE0 has 1/ε∞ = 0.279 of exact exchange, by the film's calculated ε∞, and HISS is a double range-separated hybrid. An even number of electrons was relaxed without spin, and then tested for a lower magnetic state in r²SCAN, but not in the hybrids. \"HSE06, relaxed\" is no single point, but has each structure converged again in HSE06. At each charge DFT relaxed starting structures about the site. Where a first round of those gave a form of the wanted sort, with an even number of electrons, a learned potential proposed more. The lowest form of that sort was taken, which needn't be the lowest in the cell. Where hops were searched, it then settled, step by step, into any lower minimum that it reaches with its charge kept, either over less than 0.2 eV or, if that minimum is no hop away, by a way no higher than its lowest hop. The film wasn't annealed about it. Only the ion F⁻ was searched, between the film's atoms or in the place of an O that it pushes out. The first starts lay within about 3.5 Å of the chosen O, and were followed wherever they relaxed to. A hop moves the defect by over 1.5 Å, or changes which anions are bonded to each other. It keeps its charge all the way, and in r²SCAN has a barrier back of at least 0.15 eV. Ways on which the charge leaves for a band weren't aimed at, and don't count. A move of under 2.5 Å counts only if the ion both loses a metal and gains one. Changing places with an O was hardly searched. A hop may only cross the void that it's in, and leaving that can take several times as much, so the lowest doesn't show how mobile it is. A hop's barrier is r²SCAN's highest saddle over the start, with no zero-point energy or correction for images. Where it has several, those within 0.1 eV of that one were tested too, and some lower ones, as where its prefactor is large. Its rate adds the waiting time over any of them that lengthens the wait by a quarter or more in some method. An untested one may still be the slowest. A rate is along that one way, and counts no time in any minimum but the start. A hop's end may fall further. A single hop may be undone, so these aren't the activation energies of diffusion. Climbing-image nudged elastic bands (NEBs) ran towards the likeliest neighbouring minima. A saddle was sought at each hump, and any that converged was relaxed down both sides, until saddles, or NEBs with no hump, joined the two ends, or a few rounds had run. The lowest hops found are given, with each sort of end in turn. Rates are from harmonic transition-state theory with quantum modes and no thermal expansion, times Skodje and Truhlar's tunnelling factor for a parabolic barrier. A prefactor is one saddle's rate divided by exp(−barrier/kT), so it includes the zero-point energy, which the barrier leaves out. Every method's rate has r²SCAN's prefactor, in which any other mode within 15 cm⁻¹ of zero counts as 15. The modes are the whole cell's, at the lower cutoff. Structures and charges are r²SCAN's. A way that was still unjoined after a few rounds of NEBs was dropped, unless those put it under every joined hop, in which case more were run. In, Ga and Zn count as bonded to O, F or N within 2.65, 2.35 and 2.5 Å, and to Cl within 0.35 more. Two anions are bonded within 2.1 Å, or 2.3 with Cl. A metal's count of O leaves out an added O₂. Its bond to O is broken or made if it passes that length by 0.15 Å on both sides.", "film's_making": "The film is modelled by 8 cubic, periodic and stoichiometric cells of 168 atoms, with no surface and no hydrogen of their own. A learned potential cooled each from a melt, at 270 K/ps from 1,900 to 700 K, at no pressure. r²SCAN relaxed the cells to zero pressure, though a cube keeps a shear stress of about 1 GPa, and aged them: it put a vacancy (neutral, and +2) or a proton at each O, or a hydride beside each metal atom, relaxed, undid that and relaxed again, and kept any form that was over 0.04 eV lower with no O–O or metal–metal bond. A wider search can still find lower ones. A sputtered or ALD film isn't made so, and its structure may differ.", "known_errors": "At 14 sites of seven such defects in two compositions, r²SCAN's search was repeated with about twice the starts and paths. Two, of F and Cl in an O's place, found lower starts and hadn't ended. Of the others' 14 lowest barriers, eight stayed within 0.05 eV, and six fell, by 3 to 23%, so a lower hop is often missed. Converged again in cells four times as large, in r²SCAN at the lower cutoff, 13 barriers moved by 0.06 eV (root mean square; 4% of their mean), and one of them by about 20%. Another, which moves 26 atoms, didn't converge there. At the same structures, 94 r²SCAN barriers, none of them O₂'s, differed in VASP by 0.05 eV (root mean square; 4% of their mean), and the oxide ion's by 9%. Against the RPA at the same structures, 131 barriers of F, Cl, N₂ and the oxide ion differed by 8% in r²SCAN, 4% in HSE06, 5% in DD-PBE0 and 14% in HISS (root mean squares, over their mean of 1.3 eV). These defects' prefactors weren't tested, and nor was the harmonic approximation.", "lab_check": "We know of no measured barrier or rate that is surely this defect's, so these values are unchecked.", "cell": {"atoms": "In24 Ga24 Zn24 O96", "side_Å": 13.01, "film's_density_g/cm³": 5.75}, "site": "cell 3, site 167, an O that was chosen at random, apart from its cell's others", "charges": [{"charge": "−1", "start": {"it_is": "a fluoride ion", "its_anions": [{"atom": "F", "its_metals_(and_how_many_O_each_has)": "Ga at 1.97 Å (4 O), Ga at 2.03 Å (4 O)", "Bader_charge_e": -0.81}]}, "search": "21 relaxations at neighbouring places, 21 NEBs and 21 saddles, some of which may be the same", "hops": [{"hop": "F moves to another place", "its_move_Å": 2.19, "its_metals": {"kept": "none", "lost": "Ga2", "gained": "In2"}, "saddles_on_the_way": 1, "film's_change": {"furthest_move": "F by 2.19 Å", "move_over_0.5_Å": "1 F, 2 In and 3 O", "bonds_broken": "1 In–O, 2 Ga–O and 1 Zn–O"}, "saddle": {"its_unstable_mode_moves_most": "F", "its_anions": [{"atom": "F", "its_metals_(and_how_many_O_each_has)": "In at 2.15 Å (4 O)", "Bader_charge_e": -0.82}], "atoms_within_3.5_Å_of_the_moving_F_xyz": "F 0.00 0.00 0.00; In 2.12 -0.06 0.32; O -2.53 0.26 -0.12; Ga -1.90 1.36 1.23; O 2.09 1.59 -0.92; O 1.66 -1.80 1.33; Ga -2.35 -1.56 0.28; In -1.76 1.03 -2.01; O -0.61 2.62 0.98; O -1.36 -2.35 1.59; Ga 0.22 -2.02 2.40; O -1.85 -2.28 -1.28; O 2.14 0.99 2.20; In 0.75 3.14 -0.67; O -0.32 2.45 -2.40", "imaginary_wavenumber_cm⁻¹": 86}, "end": {"it_is": "a fluoride ion", "its_anions": [{"atom": "F", "its_metals_(and_how_many_O_each_has)": "In at 2.22 Å (4 O), In at 2.23 Å (5 O)", "Bader_charge_e": -0.8}]}, "end_over_the_start_eV": {"r²SCAN": 0.53, "HSE06": 0.5, "DD-PBE0": 0.51, "HISS": 0.46, "HSE06, relaxed": 0.5}, "barrier_eV": {"r²SCAN": 0.7, "HSE06": 0.69, "DD-PBE0": 0.7, "HISS": 0.67, "HSE06, relaxed": 0.68}, "barrier's_range_across_methods": {"eV": 0.03, "percent_of_their_mean": 5}, "repeats": [{"method": "Exact exchange with RPA correlation in our DFT code, on r²SCAN's orbitals, with a screening cutoff of 200 eV and at the same k-point and structures. The program warns of so coarse a mesh, but in one InGaZnO₄ cell a 2×2×2 one moved a level and two barriers of vacancies or H by under 0.01 eV (about 1% of a barrier).", "barrier_eV": 0.78}], "zero-point_change_eV": -0.02, "rates": {"100 °C": {"prefactor_THz": 18.0, "log10_of_the_rate_per_second": {"r²SCAN": 3.7, "HSE06": 4.0, "DD-PBE0": 3.8, "HISS": 4.2, "HSE06, relaxed": 4.0}, "range_in_decades": 0.4}, "250 °C": {"prefactor_THz": 18.0, "log10_of_the_rate_per_second": {"r²SCAN": 6.5, "HSE06": 6.6, "DD-PBE0": 6.5, "HISS": 6.8, "HSE06, relaxed": 6.7}, "range_in_decades": 0.3}, "400 °C": {"prefactor_THz": 18.0, "log10_of_the_rate_per_second": {"r²SCAN": 8.0, "HSE06": 8.1, "DD-PBE0": 8.0, "HISS": 8.2, "HSE06, relaxed": 8.1}, "range_in_decades": 0.2}}}, {"hop": "F moves to another place", "its_move_Å": 4.16, "its_metals": {"kept": "none", "lost": "Ga2", "gained": "In2"}, "saddles_on_the_way": 2, "film's_change": {"furthest_move": "F by 4.16 Å", "move_over_0.5_Å": "1 F and 1 O"}, "saddle": {"its_unstable_mode_moves_most": "F", "its_anions": [{"atom": "F", "its_metals_(and_how_many_O_each_has)": "Ga at 1.83 Å (3 O)", "Bader_charge_e": -0.79}], "atoms_within_3.5_Å_of_the_moving_F_xyz": "F 0.00 0.00 0.00; Ga -1.67 0.01 0.76; O -2.45 -1.11 -0.37; O 1.48 -0.08 2.48; In -1.03 -2.56 -1.02; O -2.30 1.73 0.64; O -1.57 -0.69 2.44; In 2.29 1.60 1.52; O 1.50 2.87 0.09; O -1.72 1.13 -2.74; Ga -0.03 -0.51 3.41; O 0.84 -3.36 -0.38", "imaginary_wavenumber_cm⁻¹": 72}, "end": {"it_is": "a fluoride ion", "its_anions": [{"atom": "F", "its_metals_(and_how_many_O_each_has)": "In at 2.13 Å (5 O), In at 2.20 Å (5 O)", "Bader_charge_e": -0.78}]}, "end_over_the_start_eV": {"r²SCAN": 0.26, "HSE06": 0.21, "DD-PBE0": 0.21, "HISS": 0.18, "HSE06, relaxed": 0.21}, "barrier_eV": {"r²SCAN": 1.14, "HSE06": 1.01, "DD-PBE0": 1.03, "HISS": 1.07, "HSE06, relaxed": 1.01}, "barrier's_range_across_methods": {"eV": 0.13, "percent_of_their_mean": 12}, "zero-point_change_eV": 0.0, "other_saddles_that_slow_it": [{"over_r²SCAN's_highest_eV": {"r²SCAN": -0.08, "HSE06": -0.01, "DD-PBE0": -0.01, "HISS": 0.02}, "imaginary_wavenumber_cm⁻¹": 40, "zero-point_change_eV": -0.02, "prefactor_THz": {"100 °C": 14.0, "250 °C": 14.0, "400 °C": 14.0}}], "rates": {"100 °C": {"prefactor_THz": 18.0, "log10_of_the_rate_per_second": {"r²SCAN": -2.2, "HSE06": -0.7, "DD-PBE0": -0.9, "HISS": -1.7, "HSE06, relaxed": -0.7}, "range_in_decades": 1.5}, "250 °C": {"prefactor_THz": 20.0, "log10_of_the_rate_per_second": {"r²SCAN": 2.2, "HSE06": 3.2, "DD-PBE0": 3.0, "HISS": 2.5, "HSE06, relaxed": 3.3}, "range_in_decades": 1.0}, "400 °C": {"prefactor_THz": 21.0, "log10_of_the_rate_per_second": {"r²SCAN": 4.7, "HSE06": 5.4, "DD-PBE0": 5.3, "HISS": 4.9, "HSE06, relaxed": 5.4}, "range_in_decades": 0.7}}, "notes": ["Its rates count the other saddle given too, while the barrier and the prefactor beside them are those of r²SCAN's highest alone. A height over it is from single points at both saddles, as the search left them, with spin tested only at a narrow gap. Relaxed HSE06 takes HSE06's."]}], "barriers_of_the_other_hops_that_were_found,_in_r²SCAN_at_the_lower_cutoff_eV": [1.7, 2.03, 2.58], "notes": ["r²SCAN's search also met a minimum 0.20 eV under the start, with the defect 4.0 Å away and 18 of the atoms moved by over 0.5 Å. That may be a gain of the film's own."]}], "note_on_the_runs": "A run of rough relaxations has up to four, with the time of all and the steps of the longest.", "run_times": ["rough r²SCAN relaxations of a search, in our DFT code, 6 runs (169 atoms): 427 to 2,233 s each on 4 vCPUs (AMD EPYC, Intel Xeon).", "rough r²SCAN bands, with their saddles and descents, in our DFT code, 21 runs (169 atoms): 473 to 8,499 s each on 4 vCPUs (AMD EPYC, Intel Xeon).", "r²SCAN saddle search and single point, in our DFT code, 2 runs (169 atoms): 213 s each on 8 vCPUs (AMD EPYC).", "single points in HSE06, DD-PBE0, HISS, with the search for lower states, in our DFT code, 4 runs (169 atoms): 45 to 57 s each on one H100.", "HSE06 saddle search and single point, in our DFT code, 2 runs (169 atoms): 32 to 41 s each on one H100.", "r²SCAN relaxation and single point, in our DFT code, 2 runs (169 atoms): 413 to 427 s each on 8 vCPUs (Intel Xeon).", "HSE06 relaxation and single point, in our DFT code, 2 runs (169 atoms): 25 to 32 s each on one H100.", "the whole cell's rough r²SCAN force constants, by finite differences, in our DFT code, 4 runs (169 atoms): 220 to 286 s each on one H100.", "single point with r²SCAN, then the RPA, in our DFT code, 2 runs (169 atoms): 101 to 120 s each on one H100.", "single points in r²SCAN, HSE06, DD-PBE0, HISS, with the search for lower states, in our DFT code, 2 runs (169 atoms): 45 to 58 s each on one H100."]}